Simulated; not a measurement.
{"material": "P-3m1 La₂O₂Se(0001) on Fm-3m GeTe(111)", "family": "junctions of semiconductors and insulators", "design": {"substrate": "GeTe Fm-3m", "film": "La2O2Se", "fit": 1}, "method": "One abrupt interface between two stoichiometric slabs in vacuum, at 0 K, with the film strained to the substrate. Indices are on the axes of each space group's standard setting. Each crystal was relaxed beforehand in r²SCAN+rVV10 in VASP. The learned potential PET-MAD ranked its faces and endings, and with D3 chose the arrangement, and but for magnetic metals and some other magnets set the film's thinning and inner displacements and each slab's far face, which DFT holds as they are. r²SCAN+rVV10 in our DFT code (PAW, 480 eV, dipole correction) relaxed up to 6 Å on each side of the interface, and the same atoms of each slab alone, for up to three pairs of endings. The values are those of the pair with the highest work of separation less the cost of its two cuts, which is the potential's less what the bare slabs gain in DFT. Band edges are those of the unstrained bulk crystals in HSE06, plus any spin–orbit shift from r²SCAN in VASP, lined up by the atoms' potentials in each slab's middle, and followed to the interface along any field there.", "check_against_measurements": {"summary": "The valence offsets were compared with published measurements on 103 pairs, whatever face was measured, and the conduction offsets on 40, many of them derived from measured gaps. They were 0.91 and 0.93 eV off (root mean square). Half of the valence offsets were within 0.38 eV, but 19 missed by over 1 eV, and the worst by 3.9 eV. Sorted afterwards, those with a face that is said to be made neutral by a partly filled plane, or with a warning of a field, did no better than predicting no change, and those with a gap of over 6 eV were about 1.2 eV off. The work and the dipole are unchecked. About a fifth of the library was added after this comparison: most of its magnets, ordered alloys and semimetals, every crystal of over 24 atoms, and those with Pr, Nd or a noble gas.", "properties": {"valence offset": {"bar": "missed, with a mean error in a change of 0.92 eV, against a bar of 0.35 and 1.76 for predicting no change", "least_change_taken_as_resolved": "0.95 eV"}, "conduction offset": {"bar": "missed, with a mean error in a change of 0.70 eV, against a bar of 0.35 and 1.42 for predicting no change", "least_change_taken_as_resolved": "0.95 eV"}}}, "known_limit": "Our DFT code often warns that a k-mesh, which is shifted off Γ, lacks the crystal's symmetry. For 107 bulk crystals with that warning, the HSE06 gaps were within 0.1 eV of VASP's. Its effect on the slabs is untested.", "warnings": ["Spin–orbit coupling may close or invert GeTe's gap, which these edges don't allow for, so they may be out by a few tenths of an eV.", "Nothing tests how far the two crystals would react in time, or whether this interface could be grown. Other faces, endings or oxygen contents can give very different values."], "caution": "Some of these results are doubtful; see the notes after them.", "substrate": {"formula": "GeTe", "space_group": "Fm-3m", "lattice_lengths_A": [5.945, 5.945, 5.945], "face": "(111)", "cells_in_the_ending": 2, "outer_planes_before_relaxing": "Ge, Te₂ at 1.7 Å", "on_the_relaxed_bare_face": "each element's outermost atom lies at a depth of 0.0 Å for Ge and 1.3 Å for Te", "hse06_gap_eV": 0.28, "r2scan_rvv10_gap_without_spin_orbit_coupling_eV": 0.12, "spin_orbit_coupling_included": true, "bare_ionisation_energy_eV": 4.44, "bare_electron_affinity_eV": 4.16}, "film": {"formula": "La2O2Se", "space_group": "P-3m1", "lattice_lengths_A": [4.074, 4.074, 7.153], "face": "(0001)", "cells_in_the_ending": 1, "outer_planes_before_relaxing": "O, La at 0.6 Å, Se at 2.7 Å", "on_the_relaxed_bare_face": "each element's outermost atom lies at a depth of 0.0 Å for O, 0.5 Å for La and 2.5 Å for Se", "note": "The lattice lengths are the unstrained crystal's, and the bare levels the strained film's.", "hse06_gap_eV": 3.26, "r2scan_rvv10_gap_without_spin_orbit_coupling_eV": 2.71, "spin_orbit_coupling_included": true, "bare_ionisation_energy_eV": 4.79, "bare_electron_affinity_eV": 1.53}, "fit": "2 cells of La₂O₂Se(0001) on 2 of GeTe(111), with [11-20] along [10-1], in 30.6 Å² and 58 atoms; the film is strained by +3.2% and +3.2% in the plane and −2.5% along its normal", "values": {"valence_offset_eV": -2.03, "conduction_offset_eV": 0.95, "work_of_separation_J_per_m2": 0.75, "shortest_distance_across_A": 1.93, "interface_dipole_eV": -1.69, "alignment": "straddling (type I), with the lower conduction edge in GeTe and the higher valence edge in GeTe"}, "standard_errors": {}, "definitions": {"valence_offset_eV": "The film's valence edge less the substrate's.", "conduction_offset_eV": "The film's conduction edge less the substrate's.", "work_of_separation_J_per_m2": "The energy to part the interface into two relaxed slabs, with the film still strained.", "shortest_distance_across_A": "The shortest distance between an atom of the substrate and one of the film.", "interface_dipole_eV": "How far joining raises the film's levels against the substrate's, from where a common vacuum level puts them."}, "search": ["the learned potential PET-MAD, with D3's dispersion, relaxed 32 placings, and has a work of separation of 0.85 J/m² for this one", "GeTe(111) is made neutral by a partly filled outer plane, and ends, before relaxing and in 2 cells of its face, in Ge, Te₂ at 1.7 Å", "La₂O₂Se ends, before relaxing and in one cell of its face, in O, La at 0.6 Å, Se at 2.7 Å"], "other_endings": [], "bonding": "shortest distance across 1.93 Å (O–Ge, the film's atom first); contacts within 1.17 times their covalent radii and 0.7 Å of both atoms' shortest: O–Ge 3.3 per nm² at 1.93 Å, La–Te 6.5 per nm² at 3.59–3.63 Å", "structure": {"cell_A": [[4.204, 0.0, 0.0], [0.0, 7.281, 0.0], [0.0, 0.0, 57.6]], "symbols": "Ge Te Te Ge Ge Te Te Ge Ge Te Te Ge Ge Te Te Ge Ge Te Te Ge Ge Te Te Ge Ge Te Te Ge O La Se La O O La Se La O O La Se La O O La Se La O O La Se La O O La Se La O", "substrate_atoms": 28, "positions_from_the_learned_potential_A": [[2.12, 6.06, 6.73], [0.01, 4.82, 8.1], [2.11, 1.15, 8.12], [0.01, 0.04, 9.65], [2.11, 3.71, 10.17], [2.1, 6.01, 11.72], [0.0, 2.41, 11.63], [2.1, 1.21, 13.4], [4.2, 4.85, 13.4], [0.0, 7.28, 15.12], [2.1, 3.64, 15.12], [0.0, 2.43, 16.83], [2.1, 6.07, 16.83], [2.1, 1.21, 18.55], [4.2, 4.85, 18.55], [2.1, 3.64, 20.27], [0.0, 7.28, 20.27], [0.0, 2.43, 21.98], [2.1, 6.07, 21.98], [0.0, 4.85, 23.7], [2.1, 1.21, 23.7], [2.06, 3.69, 25.42], [4.13, 0.04, 25.41], [2.26, 5.95, 27.03], [0.05, 2.37, 27.25], [4.18, 4.96, 28.82], [2.06, 1.2, 28.87], [2.48, 3.44, 30.26], [1.4, 1.67, 50.87], [3.49, 2.88, 50.37], [1.39, 4.1, 48.34], [1.39, 1.67, 46.31], [3.49, 2.89, 45.7], [1.39, 1.67, 43.97], [3.5, 2.88, 43.36], [1.39, 4.1, 41.35], [1.39, 1.67, 39.34], [3.49, 2.89, 38.73], [1.39, 1.67, 37.0], [3.49, 2.89, 36.4], [1.4, 4.08, 34.33], [1.34, 1.54, 32.37], [3.53, 2.73, 31.68], [3.5, 5.31, 50.87], [1.39, 6.53, 50.37], [3.5, 0.46, 48.34], [3.49, 5.31, 46.31], [1.39, 6.53, 45.7], [3.5, 5.31, 43.97], [1.39, 6.52, 43.36], [3.49, 0.46, 41.35], [3.49, 5.31, 39.34], [1.39, 6.53, 38.73], [3.5, 5.31, 37.0], [1.38, 6.52, 36.41], [3.47, 0.47, 34.41], [3.58, 5.45, 32.37], [1.4, 6.57, 31.99]], "relaxed_positions_A": [[2.12, 6.06, 6.73], [0.01, 4.82, 8.1], [2.11, 1.15, 8.12], [0.01, 0.04, 9.65], [2.11, 3.71, 10.17], [2.1, 6.01, 11.72], [0.0, 2.41, 11.63], [2.1, 1.21, 13.4], [4.2, 4.85, 13.4], [0.0, 7.28, 15.12], [2.1, 3.64, 15.12], [0.0, 2.43, 16.83], [2.1, 6.07, 16.83], [2.1, 1.21, 18.55], [4.2, 4.85, 18.55], [2.1, 3.64, 20.27], [0.0, 7.28, 20.27], [0.0, 2.43, 21.98], [2.1, 6.07, 21.98], [0.0, 4.85, 23.7], [2.1, 1.21, 23.7], [2.06, 3.67, 25.41], [4.16, 0.06, 25.41], [2.3, 5.95, 27.03], [0.08, 2.37, 27.24], [4.22, 4.96, 28.82], [2.09, 1.18, 28.88], [2.5, 3.44, 30.23], [1.4, 1.66, 50.88], [3.5, 2.87, 50.37], [1.4, 4.09, 48.34], [1.4, 1.66, 46.31], [3.5, 2.87, 45.7], [1.4, 1.66, 43.97], [3.5, 2.87, 43.36], [1.4, 4.09, 41.35], [1.4, 1.66, 39.34], [3.5, 2.87, 38.73], [1.4, 1.66, 37.0], [3.51, 2.88, 36.39], [1.42, 4.07, 34.35], [1.34, 1.54, 32.37], [3.54, 2.73, 31.69], [3.51, 5.3, 50.88], [1.4, 6.51, 50.37], [3.5, 0.45, 48.34], [3.5, 5.3, 46.31], [1.4, 6.51, 45.7], [3.5, 5.3, 43.97], [1.4, 6.51, 43.36], [3.5, 0.45, 41.35], [3.5, 5.3, 39.34], [1.4, 6.51, 38.73], [3.5, 5.3, 37.0], [1.4, 6.51, 36.4], [3.49, 0.46, 34.42], [3.6, 5.43, 32.37], [1.4, 6.56, 32.03]], "largest_force_eV_per_A": 0.008}, "notes_on_the_results": {"warnings": ["GeTe's bare levels, and so the dipole, are those of its partly filled plane, and may be far from a real surface's. So may the line-up, where the crystals hardly bond."]}, "run_times": ["structure search with the learned potential PET-MAD and D3 (58 atoms): 63 s on 16 vCPUs (AMD EPYC).", "r²SCAN+rVV10 potentials and edges of a bulk crystal in our DFT code, 2 runs (2 to 5 atoms): 3 to 5 s each on 16 vCPUs (AMD EPYC).", "HSE06 band edges of a bulk crystal in our DFT code, 2 runs (2 to 5 atoms): 5 to 7 s each on 16 vCPUs (AMD EPYC).", "r²SCAN+rVV10 relaxation of a slab in our DFT code, 3 runs (28 to 58 atoms): 31 to 109 s each on 16 vCPUs (AMD EPYC, Intel Xeon).", "r²SCAN+rVV10 single point of a slab in our DFT code, 3 runs (28 to 58 atoms): 31 to 131 s each on 16 vCPUs (AMD EPYC, Intel Xeon)."]}